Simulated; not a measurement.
{"property": "binding of a point defect to a dislocation", "host": "Nb", "host_structure": "bcc", "dislocation": "1/2⟨111⟩ edge dislocation", "burgers_vector": "1/2⟨111⟩, 2.83 Å long", "line": "⟨112⟩", "glide_plane": "{110}", "defect": "interstitial F", "series": ["Interstitials at the 1/2⟨111⟩ edge dislocation in Nb, by defect", "Interstitial F at the dislocations of Nb, by dislocation", "Interstitial F at the 1/2⟨111⟩ edge dislocation in bcc elements, by host"], "definition": "The defect's energy in the perfect crystal less that at its best place found at the core, each over the same cell without it, so that a positive value means attraction. The defect is defined by the atoms added and removed, and may take any shape.", "cell": "A periodic cell of 414 atoms, 8.0 Å long along the line, has two straight dislocations of opposite sign. Each lies 20 Å from the nearest other, and the cell was strained to cancel its mean normal stresses across the line, which leaves shear stresses of up to 0.2 GPa. One dislocation takes the defect.", "method": "Plane-wave PAW DFT in our DFT code, at 0 K, with no vibrations or spin–orbit coupling. Every run has a cutoff of 330 eV (the middle of its fade, and below the program's default for many elements) and Gaussian smearing of 0.25 eV. PBEsol relaxed the structures, at its own lattice. The values in r²SCAN and RPBE are single points on those, scaled to each one's own volume. Each supercell's energy follows our DFT code's search for lower electronic states, magnetic ones included. The reference is a perfect supercell of 216 atoms with the same length along the line. Forces are under 0.02 eV/Å, with the atoms over 11 Å across the line from the defect held, on a 1×1×2 k-mesh that is shifted by a quarter step. Half-shifted meshes of 2×2×8 and 3×3×8 in the two cells, run from the same moments with no new search, change PBEsol's binding by +0.01 eV, which is added to each method's value. They also decide between places within 0.08 eV.", "search": "At the core the learned potential PET-MAD made 88 relaxations, from unlike hollows and other places and from random leaps. DFT relaxed 4 structures: the lowest of those. The perfect crystal was searched likewise, with 1 in DFT.", "known_errors": "This kind of calculation narrowly missed its check against measurements. r²SCAN gave 9 of 13 bindings within a factor of 1.5 (median error 18%), while H in Al, N in Fe, O in Ta and Ag in Al were 36 to 70% too weak. Differences between like cases had 13 of 16 signs right, but a median error of 53%, where 50% was allowed. That covers only the hosts Al, Fe, Ni, Cu, Ag, Ta and W. In a test with embedded-atom potentials, this cell bound a vacancy 8% more strongly in W and 2% more strongly in Fe than a cell over twice as wide. In 5 DFT repeats, a line at least half as long again changed the binding by 0.015 eV (3%) on average. In 11 random cases, a search twice as wide and from another seed changed none by over 0.03 eV (3%). On nine bindings in Al, Cu, Mo and W, eight of them in smaller cells, r²SCAN in VASP differed by 0.012 eV (2%) on average, and by at most 0.035 eV (9%). On 27 in Al, Nb and Ta it differed by 0.029 eV (4%) on average, and most for Fe, whose moments differed too: by 0.12 eV (14%) in Ta, and by 0.23 eV in Nb, where our DFT code found no binding. In 58 tests of r²SCAN, PBEsol and RPBE on small cells, these settings gave forces within 0.5% of those at 600 eV with the default cores.", "binding_energy_eV": {"PBEsol": 0.76, "r²SCAN": 0.58, "RPBE": 0.75}, "agreement": "All find attraction. They span 0.18 eV, or 26% of their mean size.", "by_place": {"about": "PBEsol's binding at each unlike place that it relaxed, on the relaxations' mesh, plus the finer meshes' change of the best place's binding. So the other rows can be 0.1 eV off.", "columns": ["x from the core's middle (Å)", "y", "the clean site's volume (% over the crystal's)", "nearest atoms", "binding (eV)"], "rows": [[-1.1, 1.8, 4.4, "5 Nb at 2.15–2.55 Å", 0.76], [-0.2, 1.8, 4.9, "4 Nb at 2.13–2.27 Å", 0.71], [0.8, 1.2, 4.9, "5 Nb at 2.18–2.52 Å", 0.65], [-1.0, 2.4, 6.8, "5 Nb at 2.15–2.43 Å", 0.63]]}, "structures_in_PBEsol": {"about": "Of the main states. Atoms are given in Å from the guest, with z along the line, and at the core y normal to {110}. The crystal's nearest neighbours are 2.83 Å apart. An interstitial's clean site is the six nearest atoms of the clean cell. A Löwdin charge depends on its basis, and suits only a comparison of the two places.", "clean_core": {"atoms_unlike_the_crystal's_by_common_neighbour_analysis_in_8.02_ang_of_line": {"other": 13}}, "at_the_core": {"ang_from_the_core's_middle": 2.1, "side": "away from the extra half-plane (stretched)", "clean_site's_Voronoi_volume_percent_over_the_crystal's": 4.4, "nearest_atoms": "5 Nb at 2.15–2.55 Å", "host_atoms_that_moved_over_0.3_bonds": 0, "Lowdin_charge_e": -0.38, "moment_added_to_the_cell_muB": 0.0, "atoms": ["F 0.00 0.00 0.00", "Nb -0.97 0.08 1.92", "Nb -1.96 0.16 -1.02", "Nb 1.93 -0.02 -1.12", "Nb 0.42 2.25 0.35", "Nb -0.75 -2.43 0.24", "Nb 1.82 -2.54 0.35", "Nb 2.73 0.02 1.73", "Nb -0.59 2.30 -2.35", "Nb 0.97 -2.49 -2.39", "Nb -2.65 2.40 0.35", "Nb 0.35 0.03 -3.66", "Nb -1.58 -2.29 -2.41", "Nb 0.11 -2.44 2.90", "Nb -3.33 -2.13 0.33", "Nb 1.42 2.22 3.00", "Nb 2.48 2.26 -2.35", "Nb 3.46 2.27 0.36", "Nb -1.64 2.35 3.04", "Nb -3.89 0.27 1.70"]}, "in_the_perfect_crystal": {"nearest_atoms": "6 Nb at 2.07–2.37 Å", "host_atoms_that_moved_over_0.3_bonds": 0, "Lowdin_charge_e": -0.32, "moment_added_to_the_cell_muB": 0.0, "atoms": ["F 0.00 0.00 0.00", "Nb -1.21 0.00 1.69", "Nb 1.19 0.00 -1.69", "Nb 1.95 0.00 1.29", "Nb -1.96 0.01 -1.30", "Nb -0.01 -2.37 0.00", "Nb 0.00 2.37 -0.01", "Nb 0.95 2.32 2.64", "Nb 0.94 -2.33 2.64", "Nb -0.96 -2.32 -2.64", "Nb -0.95 2.33 -2.65", "Nb 2.85 -2.33 -0.06", "Nb 2.86 2.32 -0.06", "Nb -2.87 -2.32 0.06", "Nb -2.86 2.33 0.05", "Nb 0.00 0.00 4.00", "Nb 1.93 -2.36 -2.76", "Nb -1.94 2.37 2.75", "Nb -1.95 -2.36 2.75", "Nb 1.94 2.36 -2.76", "Nb 3.87 0.00 -1.43", "Nb -3.88 0.00 1.42"]}}, "run_times": ["PBEsol relaxation of the host alone in the dipole's cell, with a search for lower electronic states, in our DFT code (414 atoms): 116 s on one H200.", "a search of a defect's sites and shapes, with the learned potential PET-MAD, 2 runs (216 to 414 atoms): 155 to 351 s each on 16 vCPUs (AMD EPYC, Intel Xeon).", "PBEsol relaxation of the defect in the dipole's cell, with a search for lower electronic states, in our DFT code, 4 runs (415 atoms): 99 to 127 s each on one H100.", "PBEsol single point of the host alone in the dipole's cell, on a finer mesh, in our DFT code (414 atoms): 38 s on one H200.", "PBEsol single point of the defect in the dipole's cell, on a finer mesh, in our DFT code, 2 runs (415 atoms): 56 to 60 s each on one H100.", "r²SCAN single point of the defect in the dipole's cell, with a search for lower electronic states, in our DFT code (415 atoms): 166 s on one H100.", "r²SCAN single point of the host alone in the dipole's cell, with a search for lower electronic states, in our DFT code (414 atoms): 129 s on one H200.", "RPBE single point of the defect in the dipole's cell, with a search for lower electronic states, in our DFT code (415 atoms): 107 s on one H100.", "RPBE single point of the host alone in the dipole's cell, with a search for lower electronic states, in our DFT code (414 atoms): 71 s on one H200.", "PBEsol relaxation of the host alone in the perfect supercell, with a search for lower electronic states, in our DFT code (216 atoms): 700 s on 16 vCPUs (AMD EPYC).", "PBEsol relaxation of the defect in the perfect supercell, with a search for lower electronic states, in our DFT code (217 atoms): 34 s on one H100.", "PBEsol single point of the host alone in the perfect supercell, on a finer mesh, in our DFT code (216 atoms): 21 s on one H100.", "PBEsol single point of the defect in the perfect supercell, on a finer mesh, in our DFT code (217 atoms): 35 s on one H100.", "r²SCAN single point of the defect in the perfect supercell, with a search for lower electronic states, in our DFT code (217 atoms): 41 s on one H100.", "r²SCAN single point of the host alone in the perfect supercell, with a search for lower electronic states, in our DFT code (216 atoms): 1,502 s on 16 vCPUs (AMD EPYC).", "RPBE single point of the defect in the perfect supercell, with a search for lower electronic states, in our DFT code (217 atoms): 31 s on one H100.", "RPBE single point of the host alone in the perfect supercell, with a search for lower electronic states, in our DFT code (216 atoms): 779 s on 16 vCPUs (AMD EPYC)."]}